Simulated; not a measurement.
{"series": "Reactions at a model of a siloxane ring of two Si (silica, as cyclo[OSiH2OSiH2]), at its Si–O: exchange", "what_changes": "the molecule", "about": "These values are gathered from the members' own records, and the series may have further members that aren't given here. A pair of members is compared in the methods that have both. The methods disagree on it if two put it in opposite orders, each by more than any stated margin, and it's otherwise too close to tell if one is within that margin. Signs are counted likewise. A percentage is null where the mean size is within the margin. Agreement between methods doesn't show that they're right.", "quantities": [{"quantity": "the reaction's enthalpy at 298 K, in kJ/mol", "methods_and_checks": ["Single points in def2-TZVPD in PySCF, on ωB97X-D3(BJ) structures (or in a few cases ωB97X-V's) that the learned potential OrbMol-v2 proposed, with harmonic thermal terms. Each is one reaction of free molecules in the gas, which was listed by rule, and the pair may react faster in another way. Against measurements on small molecules, ωB97M-V missed three of our five marks. Its reaction enthalpies are off by 7 kJ/mol on average (8%) in 27 cases with no transition metal, which passed, and by 20 (24%) in 14 with one, which missed. Its 16 rates of abstraction are off threefold on average, which passed. Its 12 other rates are off twentyfold, and their changes between like cases by 106%, which missed. The worst are its only two of transition metals: Ti(NMe2)4 with NH3 is ten million times too slow, for no known reason, and Fe(CO)4 with H2, which changes spin, 20,000 times too fast. Its 20 activation energies are off by 7 kJ/mol (42%), which missed. In that order CCSD(T), which lacks that Ti case, is off by 6%, 16%, elevenfold, eightfold and 21%. Four more cases have no calculated rate. Nearly all the rates are of silanes and germanes, and none is of Mo, W, Ru, Rh or Ir, nor of an exchange between centres, a silylation, an addition to an oxo or a transfer of O. The second reactant is a small molecule that stands for one site of a surface, and its other groups only cap the bonds that would go on into the solid. It's free in the gas, so it lacks the solid's stiffness, crowding and neighbouring sites, and a cap that bends round and binds can set a value or a trend. Each molecule is taken as a monomer, though some dimerise, as many of Al's do. No site's model was checked against a measurement on a surface. So a small difference between two sites may be chance."], "members": [{"member": "Al(CH3)3 + cyclo[OSiH2OSiH2] → Al(OSiH2OSiH2CH3)(CH3)2", "note": "In the product the new group has bent back and binds the metal again (Al–H 2.04 Å, order 0.18), which lowers its enthalpy and entropy. A surface may not allow that, unless it's by a neighbouring group of the site itself. Its own record has other doubts.", "ωB97M-V": -196.7, "PW6B95-D3(BJ)": -196.5, "PBE0-D3(BJ)": -200.9, "r²SCAN-D4": -204.4}, {"member": "Al(CH3CH(CH3)O)(CH3)2 + cyclo[OSiH2OSiH2] → Al(OSiH2OSiH2CH3)(CH3CH(CH3)O)(CH3)", "note": "In the product the new group has bent back and binds the metal again (Al–H 2.04 Å, order 0.18), which lowers its enthalpy and entropy. A surface may not allow that, unless it's by a neighbouring group of the site itself. Its own record has other doubts.", "ωB97M-V": -194.5, "PW6B95-D3(BJ)": -197.1, "PBE0-D3(BJ)": -198.0, "r²SCAN-D4": -201.2}, {"member": "Al(CH3CH(CH3)O)(CH3)2 + cyclo[OSiH2OSiH2] → Al(OSiH2OSiH2OCH(CH3)2)(CH3)2", "note": "In the product the new group has bent back and binds the metal again (Al–O 1.98 Å, order 0.42), which lowers its enthalpy and entropy. A surface may not allow that, unless it's by a neighbouring group of the site itself. Its own record has other doubts.", "ωB97M-V": -221.0, "PW6B95-D3(BJ)": -217.1, "PBE0-D3(BJ)": -217.7, "r²SCAN-D4": -222.5}, {"member": "C6H5NH2 + cyclo[OSiH2OSiH2] → C6H5NHSiH2OSiH2OH", "ωB97M-V": -96.2, "PW6B95-D3(BJ)": -91.5, "PBE0-D3(BJ)": -98.6, "r²SCAN-D4": -96.5}, {"member": "CH3C(O)OH + cyclo[OSiH2OSiH2] → CH3C(O)OSiH2OSiH2OH", "note": "Its own record has doubts.", "ωB97M-V": -134.3, "PW6B95-D3(BJ)": -127.7, "PBE0-D3(BJ)": -131.3, "r²SCAN-D4": -135.3}, {"member": "CH3CH2OH + cyclo[OSiH2OSiH2] → CH3CH2OSiH2OSiH2OH", "ωB97M-V": -129.8, "PW6B95-D3(BJ)": -124.1, "PBE0-D3(BJ)": -128.2, "r²SCAN-D4": -131.4}, {"member": "CH3CH2SH + cyclo[OSiH2OSiH2] → CH3CH2SSiH2OSiH2OH", "ωB97M-V": -82.0, "PW6B95-D3(BJ)": -80.9, "PBE0-D3(BJ)": -92.9, "r²SCAN-D4": -87.5}, {"member": "H2O + cyclo[OSiH2OSiH2] → HOSiH2OSiH2OH", "ωB97M-V": -123.1, "PW6B95-D3(BJ)": -117.1, "PBE0-D3(BJ)": -121.8, "r²SCAN-D4": -126.1}, {"member": "HCl + cyclo[OSiH2OSiH2] → HOSiH2OSiH2Cl", "note": "Its own record has doubts.", "ωB97M-V": -118.7, "PW6B95-D3(BJ)": -115.1, "PBE0-D3(BJ)": -123.6, "r²SCAN-D4": -122.3}, {"member": "HF + cyclo[OSiH2OSiH2] → HOSiH2OSiH2F", "ωB97M-V": -165.6, "PW6B95-D3(BJ)": -160.4, "PBE0-D3(BJ)": -162.6, "r²SCAN-D4": -170.3}, {"member": "HN(CH3)2 + cyclo[OSiH2OSiH2] → CH3N(CH3)SiH2OSiH2OH", "note": "Its own record has doubts.", "ωB97M-V": -88.8, "PW6B95-D3(BJ)": -82.3, "PBE0-D3(BJ)": -91.0, "r²SCAN-D4": -88.6}, {"member": "Hf(CH3)2Cp2 + cyclo[OSiH2OSiH2] → Hf(OSiH2OSiH2(cyclo[CHCHCHCHCH]))(CH3)2Cp (Cp is cyclopentadienyl, C5H5)", "ωB97M-V": -61.4, "PW6B95-D3(BJ)": -51.4, "PBE0-D3(BJ)": -69.3, "r²SCAN-D4": -70.6}, {"member": "Hf(CH3)2Cp2 + cyclo[OSiH2OSiH2] → Hf(OSiH2OSiH2CH3)(CH3)Cp2 (Cp is cyclopentadienyl, C5H5)", "note": "Its own record has doubts.", "ωB97M-V": -216.9, "PW6B95-D3(BJ)": -217.0, "PBE0-D3(BJ)": -218.5, "r²SCAN-D4": -219.4}, {"member": "Hf(CH3O)(MeCp)2(CH3) + cyclo[OSiH2OSiH2] → Hf(OSiH2OSiH2(cyclo[C(CH3)CHCHCHCH]))(CH3O)(MeCp)(CH3) (MeCp is methylcyclopentadienyl, C6H7)", "ωB97M-V": -69.7, "PW6B95-D3(BJ)": -59.0, "PBE0-D3(BJ)": -76.8, "r²SCAN-D4": -77.0}, {"member": "Hf(CH3O)(MeCp)2(CH3) + cyclo[OSiH2OSiH2] → Hf(OSiH2OSiH2CH3)(CH3O)(MeCp)2 (MeCp is methylcyclopentadienyl, C6H7)", "ωB97M-V": -215.5, "PW6B95-D3(BJ)": -213.1, "PBE0-D3(BJ)": -215.1, "r²SCAN-D4": -217.6}, {"member": "Hf(CH3O)(MeCp)2(CH3) + cyclo[OSiH2OSiH2] → Hf(OSiH2OSiH2OCH3)(MeCp)2(CH3) (MeCp is methylcyclopentadienyl, C6H7)", "note": "Its own record has doubts.", "ωB97M-V": -166.4, "PW6B95-D3(BJ)": -161.9, "PBE0-D3(BJ)": -163.4, "r²SCAN-D4": -162.4}, {"member": "Hf(CH3O)3Cp + cyclo[OSiH2OSiH2] → Hf(OSiH2OSiH2(cyclo[CHCHCHCHCH]))(CH3O)3 (Cp is cyclopentadienyl, C5H5)", "ωB97M-V": -76.4, "PW6B95-D3(BJ)": -71.9, "PBE0-D3(BJ)": -80.3, "r²SCAN-D4": -80.2}, {"member": "Hf(CH3O)3Cp + cyclo[OSiH2OSiH2] → Hf(OSiH2OSiH2OCH3)(CH3O)2Cp (Cp is cyclopentadienyl, C5H5)", "note": "Its own record has doubts.", "ωB97M-V": -169.2, "PW6B95-D3(BJ)": -167.1, "PBE0-D3(BJ)": -163.9, "r²SCAN-D4": -166.2}, {"member": "Hf(MeCp)2(CH3)2 + cyclo[OSiH2OSiH2] → Hf(OSiH2OSiH2(cyclo[C(CH3)CHCHCHCH]))(MeCp)(CH3)2 (MeCp is methylcyclopentadienyl, C6H7)", "note": "Its own record has doubts.", "ωB97M-V": -51.1, "PW6B95-D3(BJ)": -40.2, "PBE0-D3(BJ)": -58.2, "r²SCAN-D4": -59.3}, {"member": "Hf(MeCp)2(CH3)2 + cyclo[OSiH2OSiH2] → Hf(OSiH2OSiH2CH3)(MeCp)2(CH3) (MeCp is methylcyclopentadienyl, C6H7)", "note": "Its own record has doubts.", "ωB97M-V": -223.4, "PW6B95-D3(BJ)": -222.2, "PBE0-D3(BJ)": -226.4, "r²SCAN-D4": -226.6}, {"member": "Hf(N(CH3)2)3Cp + cyclo[OSiH2OSiH2] → Hf(OSiH2OSiH2(cyclo[CHCHCHCHCH]))(N(CH3)2)3 (Cp is cyclopentadienyl, C5H5)", "note": "Its own record has doubts.", "ωB97M-V": -70.7, "PW6B95-D3(BJ)": -62.2, "PBE0-D3(BJ)": -81.9, "r²SCAN-D4": -80.6}, {"member": "Hf(N(CH3)2)3Cp + cyclo[OSiH2OSiH2] → Hf(OSiH2OSiH2N(CH3)2)(N(CH3)2)2Cp (Cp is cyclopentadienyl, C5H5)", "note": "Its own record has doubts.", "ωB97M-V": -198.5, "PW6B95-D3(BJ)": -193.3, "PBE0-D3(BJ)": -198.0, "r²SCAN-D4": -196.4}, {"member": "HfCl4 + cyclo[OSiH2OSiH2] → Hf(OSiH2OSiH2Cl)Cl3", "note": "In the product the new group has bent back and binds the metal again (Hf–Cl 2.95 Å, order 0.22), which lowers its enthalpy and entropy. A surface may not allow that, unless it's by a neighbouring group of the site itself. Its own record has other doubts.", "ωB97M-V": -135.5, "PW6B95-D3(BJ)": -130.3, "PBE0-D3(BJ)": -132.1, "r²SCAN-D4": -131.4}, {"member": "HfCp2Cl2 + cyclo[OSiH2OSiH2] → Hf(OSiH2OSiH2(cyclo[CHCHCHCHCH]))CpCl2 (Cp is cyclopentadienyl, C5H5)", "ωB97M-V": -69.4, "PW6B95-D3(BJ)": -57.6, "PBE0-D3(BJ)": -75.6, "r²SCAN-D4": -80.5}, {"member": "HfCp2Cl2 + cyclo[OSiH2OSiH2] → Hf(OSiH2OSiH2Cl)Cp2Cl (Cp is cyclopentadienyl, C5H5)", "note": "Its own record has doubts.", "ωB97M-V": -121.2, "PW6B95-D3(BJ)": -116.3, "PBE0-D3(BJ)": -119.8, "r²SCAN-D4": -121.0}, {"member": "HfCpCl3 + cyclo[OSiH2OSiH2] → Hf(OSiH2OSiH2(cyclo[CHCHCHCHCH]))Cl3 (Cp is cyclopentadienyl, C5H5)", "ωB97M-V": -45.9, "PW6B95-D3(BJ)": -39.2, "PBE0-D3(BJ)": -50.2, "r²SCAN-D4": -53.8}, {"member": "HfCpCl3 + cyclo[OSiH2OSiH2] → Hf(OSiH2OSiH2Cl)CpCl2 (Cp is cyclopentadienyl, C5H5)", "note": "Its own record has doubts.", "ωB97M-V": -129.9, "PW6B95-D3(BJ)": -126.2, "PBE0-D3(BJ)": -128.3, "r²SCAN-D4": -128.0}, {"member": "HfI4 + cyclo[OSiH2OSiH2] → Hf(OSiH2OSiH2I)I3", "note": "In the product the new group has bent back and binds the metal again (Hf–I 3.12 Å, order 0.32), which lowers its enthalpy and entropy. A surface may not allow that, unless it's by a neighbouring group of the site itself. Its own record has other doubts.", "ωB97M-V": -130.4, "PW6B95-D3(BJ)": -126.4, "PBE0-D3(BJ)": -129.6, "r²SCAN-D4": -120.6}, {"member": "Mo(N(CH3)2)4 + cyclo[OSiH2OSiH2] → Mo(OSiH2OSiH2N(CH3)2)(N(CH3)2)3", "note": "Its own record has doubts.", "ωB97M-V": -134.1, "PW6B95-D3(BJ)": -129.3, "PBE0-D3(BJ)": -130.4, "r²SCAN-D4": -128.2}, {"member": "MoCl5 + cyclo[OSiH2OSiH2] → Mo(OSiH2OSiH2Cl)Cl4", "note": "Its own record has doubts.", "ωB97M-V": -163.6, "PW6B95-D3(BJ)": -152.4, "PBE0-D3(BJ)": -157.2, "r²SCAN-D4": -152.4}, {"member": "MoH2Cp2 + cyclo[OSiH2OSiH2] → MoH(OSiH2OSiH3)Cp2 (Cp is cyclopentadienyl, C5H5)", "ωB97M-V": -24.3, "PW6B95-D3(BJ)": -26.4, "PBE0-D3(BJ)": -24.5, "r²SCAN-D4": -31.7}, {"member": "MoO2Br2 + cyclo[OSiH2OSiH2] → MoO2(OSiH2OSiH2Br)Br", "note": "Its own record has doubts.", "ωB97M-V": -115.8, "PW6B95-D3(BJ)": -112.0, "PBE0-D3(BJ)": -115.3, "r²SCAN-D4": -113.4}, {"member": "MoOCl4 + cyclo[OSiH2OSiH2] → MoO(OSiH2OSiH2Cl)Cl3", "note": "In the product the new group has bent back and binds the metal again (Mo–Cl 3.16 Å, order 0.20), which lowers its enthalpy and entropy. A surface may not allow that, unless it's by a neighbouring group of the site itself. Its own record has other doubts.", "ωB97M-V": -156.0, "PW6B95-D3(BJ)": -150.4, "PBE0-D3(BJ)": -150.2, "r²SCAN-D4": -148.1}, {"member": "MoOF4 + cyclo[OSiH2OSiH2] → MoO(OSiH2OSiH2F)F3", "note": "In the product the new group has bent back and binds the metal again (Mo–F 2.58 Å, order 0.15), which lowers its enthalpy and entropy. A surface may not allow that, unless it's by a neighbouring group of the site itself. Its own record has other doubts.", "ωB97M-V": -183.6, "PW6B95-D3(BJ)": -184.2, "PBE0-D3(BJ)": -178.2, "r²SCAN-D4": -183.5}, {"member": "NH3 + cyclo[OSiH2OSiH2] → NH2SiH2OSiH2OH", "ωB97M-V": -83.0, "PW6B95-D3(BJ)": -76.1, "PBE0-D3(BJ)": -85.7, "r²SCAN-D4": -84.3}, {"member": "Ru(C2H5)Cp(CO)2 + cyclo[OSiH2OSiH2] → Ru(OSiH2OSiH2CH2CH3)Cp(CO)2 (Cp is cyclopentadienyl, C5H5)", "note": "Its own record has doubts.", "ωB97M-V": -39.0, "PW6B95-D3(BJ)": -32.8, "PBE0-D3(BJ)": -31.7, "r²SCAN-D4": -28.2}, {"member": "Si(CH3)2(N(CH3)2)2 + cyclo[OSiH2OSiH2] → Si(CH3)2(N(CH3)2)(OSiH2OSiH2N(CH3)2)", "note": "Its own record has doubts.", "ωB97M-V": -163.7, "PW6B95-D3(BJ)": -161.0, "PBE0-D3(BJ)": -162.1, "r²SCAN-D4": -163.8}, {"member": "Si(CH3)3(N(CH3)2) + cyclo[OSiH2OSiH2] → Si(CH3)3(OSiH2OSiH2N(CH3)2)", "note": "Its own record has doubts.", "ωB97M-V": -161.3, "PW6B95-D3(BJ)": -159.2, "PBE0-D3(BJ)": -162.6, "r²SCAN-D4": -163.1}, {"member": "Si(CH3)3(NHSi(CH3)3) + cyclo[OSiH2OSiH2] → Si(CH3)3(NHSiH2OSiH2OSi(CH3)3)", "ωB97M-V": -160.7, "PW6B95-D3(BJ)": -157.3, "PBE0-D3(BJ)": -162.1, "r²SCAN-D4": -163.2}, {"member": "Si(CH3)3(OCH3) + cyclo[OSiH2OSiH2] → Si(CH3)3(OSiH2OSiH2OCH3)", "ωB97M-V": -154.0, "PW6B95-D3(BJ)": -151.9, "PBE0-D3(BJ)": -153.7, "r²SCAN-D4": -155.2}, {"member": "Si(OCH3)3(CH2CH2CH3) + cyclo[OSiH2OSiH2] → Si(OCH3)2(CH2CH2CH3)(OSiH2OSiH2OCH3)", "note": "Its own record has doubts.", "ωB97M-V": -161.2, "PW6B95-D3(BJ)": -157.0, "PBE0-D3(BJ)": -159.5, "r²SCAN-D4": -162.4}, {"member": "SiCl(CH3)3 + cyclo[OSiH2OSiH2] → Si(CH3)3(OSiH2OSiH2Cl)", "ωB97M-V": -136.6, "PW6B95-D3(BJ)": -133.6, "PBE0-D3(BJ)": -136.9, "r²SCAN-D4": -138.2}, {"member": "SiCl3(CH2CH2CH3) + cyclo[OSiH2OSiH2] → SiCl2(CH2CH2CH3)(OSiH2OSiH2Cl)", "ωB97M-V": -157.4, "PW6B95-D3(BJ)": -155.0, "PBE0-D3(BJ)": -156.6, "r²SCAN-D4": -157.7}, {"member": "WCl5 + cyclo[OSiH2OSiH2] → W(OSiH2OSiH2Cl)Cl4", "note": "Its own record has doubts.", "ωB97M-V": -166.0, "PW6B95-D3(BJ)": -156.6, "PBE0-D3(BJ)": -160.5, "r²SCAN-D4": -156.9}, {"member": "WF6 + cyclo[OSiH2OSiH2] → W(OSiH2OSiH2F)F5", "note": "Its own record has doubts.", "ωB97M-V": -174.3, "PW6B95-D3(BJ)": -177.0, "PBE0-D3(BJ)": -175.6, "r²SCAN-D4": -173.7}, {"member": "Zr(N(CH3)2)4 + cyclo[OSiH2OSiH2] → Zr(OSiH2OSiH2N(CH3)2)(N(CH3)2)3", "note": "In the product the new group has bent back and binds the metal again (Zr–N 2.62 Å, order 0.17), which lowers its enthalpy and entropy. A surface may not allow that, unless it's by a neighbouring group of the site itself. Its own record has other doubts.", "ωB97M-V": -203.7, "PW6B95-D3(BJ)": -195.4, "PBE0-D3(BJ)": -193.6, "r²SCAN-D4": -193.9}], "agreement": {"margin": 4.0, "all methods": {"on_each_member's_sign": {"agree": 46, "disagree": 0}, "on_each_pair's_order": {"agree": 938, "disagree": 9, "too_close_to_tell": 88}}, "PW6B95-D3(BJ) against ωB97M-V": {"on_each_member's_sign": {"agree": 46, "disagree": 0}, "on_each_pair's_order": {"agree": 961, "disagree": 0, "too_close_to_tell": 74}, "mean_difference": 4.52, "mean_absolute_difference_as_percent_of_the_mean_size": 3.6, "mean_absolute_difference_in_changes_between_members_as_percent_of_their_mean_size": 6.6}, "PBE0-D3(BJ) against ωB97M-V": {"on_each_member's_sign": {"agree": 46, "disagree": 0}, "on_each_pair's_order": {"agree": 951, "disagree": 3, "too_close_to_tell": 81}, "mean_difference": -0.215, "mean_absolute_difference_as_percent_of_the_mean_size": 2.6, "mean_absolute_difference_in_changes_between_members_as_percent_of_their_mean_size": 8.6}, "r²SCAN-D4 against ωB97M-V": {"on_each_member's_sign": {"agree": 46, "disagree": 0}, "on_each_pair's_order": {"agree": 947, "disagree": 7, "too_close_to_tell": 81}, "mean_difference": -0.763, "mean_absolute_difference_as_percent_of_the_mean_size": 3.2, "mean_absolute_difference_in_changes_between_members_as_percent_of_their_mean_size": 10.4}}}, {"quantity": "the enthalpy of the fastest path's highest saddle over the free reactants at 298 K, in kJ/mol", "methods_and_checks": ["Single points in def2-TZVPD in PySCF, on ωB97X-D3(BJ) structures (or in a few cases ωB97X-V's) that the learned potential OrbMol-v2 proposed, with harmonic thermal terms. Each is one reaction of free molecules in the gas, which was listed by rule, and the pair may react faster in another way. Against measurements on small molecules, ωB97M-V missed three of our five marks. Its reaction enthalpies are off by 7 kJ/mol on average (8%) in 27 cases with no transition metal, which passed, and by 20 (24%) in 14 with one, which missed. Its 16 rates of abstraction are off threefold on average, which passed. Its 12 other rates are off twentyfold, and their changes between like cases by 106%, which missed. The worst are its only two of transition metals: Ti(NMe2)4 with NH3 is ten million times too slow, for no known reason, and Fe(CO)4 with H2, which changes spin, 20,000 times too fast. Its 20 activation energies are off by 7 kJ/mol (42%), which missed. In that order CCSD(T), which lacks that Ti case, is off by 6%, 16%, elevenfold, eightfold and 21%. Four more cases have no calculated rate. Nearly all the rates are of silanes and germanes, and none is of Mo, W, Ru, Rh or Ir, nor of an exchange between centres, a silylation, an addition to an oxo or a transfer of O. The second reactant is a small molecule that stands for one site of a surface, and its other groups only cap the bonds that would go on into the solid. It's free in the gas, so it lacks the solid's stiffness, crowding and neighbouring sites, and a cap that bends round and binds can set a value or a trend. Each molecule is taken as a monomer, though some dimerise, as many of Al's do. No site's model was checked against a measurement on a surface. So a small difference between two sites may be chance."], "members": [{"member": "Al(CH3)3 + cyclo[OSiH2OSiH2] → Al(OSiH2OSiH2CH3)(CH3)2", "note": "Its own record has doubts.", "ωB97M-V": -57.0, "PW6B95-D3(BJ)": -62.4, "PBE0-D3(BJ)": -64.3, "r²SCAN-D4": -64.9}, {"member": "Al(CH3CH(CH3)O)(CH3)2 + cyclo[OSiH2OSiH2] → Al(OSiH2OSiH2CH3)(CH3CH(CH3)O)(CH3)", "note": "Its own record has doubts.", "ωB97M-V": -51.7, "PW6B95-D3(BJ)": -58.9, "PBE0-D3(BJ)": -59.5, "r²SCAN-D4": -58.8}, {"member": "Al(CH3CH(CH3)O)(CH3)2 + cyclo[OSiH2OSiH2] → Al(OSiH2OSiH2OCH(CH3)2)(CH3)2", "note": "Its path has no saddle, so no barrier was found beyond the reaction's own enthalpy. Its own record has doubts."}, {"member": "C6H5NH2 + cyclo[OSiH2OSiH2] → C6H5NHSiH2OSiH2OH", "ωB97M-V": 41.2, "PW6B95-D3(BJ)": 45.8, "PBE0-D3(BJ)": 37.0, "r²SCAN-D4": 39.1}, {"member": "CH3C(O)OH + cyclo[OSiH2OSiH2] → CH3C(O)OSiH2OSiH2OH", "note": "Its own record has doubts.", "ωB97M-V": -30.6, "PW6B95-D3(BJ)": -30.1, "PBE0-D3(BJ)": -37.8, "r²SCAN-D4": -40.8}, {"member": "CH3CH2OH + cyclo[OSiH2OSiH2] → CH3CH2OSiH2OSiH2OH", "ωB97M-V": 19.7, "PW6B95-D3(BJ)": 21.3, "PBE0-D3(BJ)": 15.8, "r²SCAN-D4": 11.9}, {"member": "CH3CH2SH + cyclo[OSiH2OSiH2] → CH3CH2SSiH2OSiH2OH", "ωB97M-V": 81.8, "PW6B95-D3(BJ)": 75.8, "PBE0-D3(BJ)": 62.3, "r²SCAN-D4": 64.9}, {"member": "H2O + cyclo[OSiH2OSiH2] → HOSiH2OSiH2OH", "ωB97M-V": 42.5, "PW6B95-D3(BJ)": 43.7, "PBE0-D3(BJ)": 37.1, "r²SCAN-D4": 32.8}, {"member": "HCl + cyclo[OSiH2OSiH2] → HOSiH2OSiH2Cl", "note": "Its own record has doubts.", "ωB97M-V": 36.1, "PW6B95-D3(BJ)": 33.9, "PBE0-D3(BJ)": 24.5, "r²SCAN-D4": 24.8}, {"member": "HF + cyclo[OSiH2OSiH2] → HOSiH2OSiH2F", "ωB97M-V": 23.7, "PW6B95-D3(BJ)": 23.9, "PBE0-D3(BJ)": 21.3, "r²SCAN-D4": 14.6}, {"member": "HN(CH3)2 + cyclo[OSiH2OSiH2] → CH3N(CH3)SiH2OSiH2OH", "note": "Its own record has doubts.", "ωB97M-V": 3.9, "PW6B95-D3(BJ)": 8.9, "PBE0-D3(BJ)": -1.2, "r²SCAN-D4": -2.3}, {"member": "Hf(CH3)2Cp2 + cyclo[OSiH2OSiH2] → Hf(OSiH2OSiH2(cyclo[CHCHCHCHCH]))(CH3)2Cp (Cp is cyclopentadienyl, C5H5)", "ωB97M-V": 66.7, "PW6B95-D3(BJ)": 67.5, "PBE0-D3(BJ)": 60.1, "r²SCAN-D4": 58.9}, {"member": "Hf(CH3)2Cp2 + cyclo[OSiH2OSiH2] → Hf(OSiH2OSiH2CH3)(CH3)Cp2 (Cp is cyclopentadienyl, C5H5)", "note": "Its own record has doubts.", "ωB97M-V": 1.4, "PW6B95-D3(BJ)": -8.5, "PBE0-D3(BJ)": 4.4, "r²SCAN-D4": 8.8}, {"member": "Hf(CH3O)(MeCp)2(CH3) + cyclo[OSiH2OSiH2] → Hf(OSiH2OSiH2(cyclo[C(CH3)CHCHCHCH]))(CH3O)(MeCp)(CH3) (MeCp is methylcyclopentadienyl, C6H7)", "ωB97M-V": 65.2, "PW6B95-D3(BJ)": 66.6, "PBE0-D3(BJ)": 57.9, "r²SCAN-D4": 56.0}, {"member": "Hf(CH3O)(MeCp)2(CH3) + cyclo[OSiH2OSiH2] → Hf(OSiH2OSiH2CH3)(CH3O)(MeCp)2 (MeCp is methylcyclopentadienyl, C6H7)", "ωB97M-V": 19.2, "PW6B95-D3(BJ)": 12.7, "PBE0-D3(BJ)": 26.1, "r²SCAN-D4": 26.1}, {"member": "Hf(CH3O)(MeCp)2(CH3) + cyclo[OSiH2OSiH2] → Hf(OSiH2OSiH2OCH3)(MeCp)2(CH3) (MeCp is methylcyclopentadienyl, C6H7)", "note": "Its own record has doubts.", "ωB97M-V": -99.6, "PW6B95-D3(BJ)": -104.5, "PBE0-D3(BJ)": -93.4, "r²SCAN-D4": -89.9}, {"member": "Hf(CH3O)3Cp + cyclo[OSiH2OSiH2] → Hf(OSiH2OSiH2OCH3)(CH3O)2Cp (Cp is cyclopentadienyl, C5H5)", "note": "Its own record has doubts.", "ωB97M-V": -112.6, "PW6B95-D3(BJ)": -108.6, "PBE0-D3(BJ)": -106.1, "r²SCAN-D4": -106.9}, {"member": "Hf(MeCp)2(CH3)2 + cyclo[OSiH2OSiH2] → Hf(OSiH2OSiH2(cyclo[C(CH3)CHCHCHCH]))(MeCp)(CH3)2 (MeCp is methylcyclopentadienyl, C6H7)", "note": "Its own record has doubts.", "ωB97M-V": 78.6, "PW6B95-D3(BJ)": 79.8, "PBE0-D3(BJ)": 72.7, "r²SCAN-D4": 71.0}, {"member": "Hf(MeCp)2(CH3)2 + cyclo[OSiH2OSiH2] → Hf(OSiH2OSiH2CH3)(MeCp)2(CH3) (MeCp is methylcyclopentadienyl, C6H7)", "note": "Its own record has doubts.", "ωB97M-V": 1.0, "PW6B95-D3(BJ)": -11.0, "PBE0-D3(BJ)": 3.6, "r²SCAN-D4": 9.6}, {"member": "Hf(N(CH3)2)3Cp + cyclo[OSiH2OSiH2] → Hf(OSiH2OSiH2N(CH3)2)(N(CH3)2)2Cp (Cp is cyclopentadienyl, C5H5)", "note": "Its own record has doubts.", "ωB97M-V": -119.5, "PW6B95-D3(BJ)": -119.1, "PBE0-D3(BJ)": -112.2, "r²SCAN-D4": -109.1}, {"member": "HfCl4 + cyclo[OSiH2OSiH2] → Hf(OSiH2OSiH2Cl)Cl3", "note": "Its own record has doubts.", "ωB97M-V": -49.0, "PW6B95-D3(BJ)": -48.5, "PBE0-D3(BJ)": -48.8, "r²SCAN-D4": -45.6}, {"member": "HfCp2Cl2 + cyclo[OSiH2OSiH2] → Hf(OSiH2OSiH2(cyclo[CHCHCHCHCH]))CpCl2 (Cp is cyclopentadienyl, C5H5)", "ωB97M-V": 58.1, "PW6B95-D3(BJ)": 57.1, "PBE0-D3(BJ)": 49.8, "r²SCAN-D4": 47.7}, {"member": "HfCp2Cl2 + cyclo[OSiH2OSiH2] → Hf(OSiH2OSiH2Cl)Cp2Cl (Cp is cyclopentadienyl, C5H5)", "note": "Its own record has doubts.", "ωB97M-V": -23.8, "PW6B95-D3(BJ)": -28.6, "PBE0-D3(BJ)": -20.7, "r²SCAN-D4": -17.5}, {"member": "HfCpCl3 + cyclo[OSiH2OSiH2] → Hf(OSiH2OSiH2(cyclo[CHCHCHCHCH]))Cl3 (Cp is cyclopentadienyl, C5H5)", "ωB97M-V": 66.0, "PW6B95-D3(BJ)": 64.2, "PBE0-D3(BJ)": 59.2, "r²SCAN-D4": 54.7}, {"member": "HfCpCl3 + cyclo[OSiH2OSiH2] → Hf(OSiH2OSiH2Cl)CpCl2 (Cp is cyclopentadienyl, C5H5)", "note": "Its own record has doubts.", "ωB97M-V": -41.5, "PW6B95-D3(BJ)": -43.2, "PBE0-D3(BJ)": -40.2, "r²SCAN-D4": -36.6}, {"member": "HfI4 + cyclo[OSiH2OSiH2] → Hf(OSiH2OSiH2I)I3", "note": "Its own record has doubts.", "ωB97M-V": -44.4, "PW6B95-D3(BJ)": -47.2, "PBE0-D3(BJ)": -47.5, "r²SCAN-D4": -36.7}, {"member": "Mo(N(CH3)2)4 + cyclo[OSiH2OSiH2] → Mo(OSiH2OSiH2N(CH3)2)(N(CH3)2)3", "note": "Its own record has doubts.", "ωB97M-V": -72.5, "PW6B95-D3(BJ)": -73.2, "PBE0-D3(BJ)": -61.0, "r²SCAN-D4": -60.7}, {"member": "MoCl5 + cyclo[OSiH2OSiH2] → Mo(OSiH2OSiH2Cl)Cl4", "note": "Its own record has doubts.", "ωB97M-V": -42.1, "PW6B95-D3(BJ)": -43.6, "PBE0-D3(BJ)": -43.7, "r²SCAN-D4": -39.3}, {"member": "MoH2Cp2 + cyclo[OSiH2OSiH2] → MoH(OSiH2OSiH3)Cp2 (Cp is cyclopentadienyl, C5H5)", "ωB97M-V": 149.1, "PW6B95-D3(BJ)": 136.0, "PBE0-D3(BJ)": 144.3, "r²SCAN-D4": 137.7}, {"member": "MoO2Br2 + cyclo[OSiH2OSiH2] → MoO2(OSiH2OSiH2Br)Br", "note": "Its own record has doubts.", "ωB97M-V": -6.6, "PW6B95-D3(BJ)": -5.7, "PBE0-D3(BJ)": -8.0, "r²SCAN-D4": -0.6}, {"member": "MoOCl4 + cyclo[OSiH2OSiH2] → MoO(OSiH2OSiH2Cl)Cl3", "note": "Its own record has doubts.", "ωB97M-V": -28.8, "PW6B95-D3(BJ)": -30.0, "PBE0-D3(BJ)": -28.9, "r²SCAN-D4": -24.9}, {"member": "MoOF4 + cyclo[OSiH2OSiH2] → MoO(OSiH2OSiH2F)F3", "note": "Its own record has doubts.", "ωB97M-V": -32.4, "PW6B95-D3(BJ)": -33.2, "PBE0-D3(BJ)": -25.9, "r²SCAN-D4": -29.9}, {"member": "NH3 + cyclo[OSiH2OSiH2] → NH2SiH2OSiH2OH", "ωB97M-V": 38.1, "PW6B95-D3(BJ)": 39.4, "PBE0-D3(BJ)": 30.0, "r²SCAN-D4": 29.5}, {"member": "Ru(C2H5)Cp(CO)2 + cyclo[OSiH2OSiH2] → Ru(OSiH2OSiH2CH2CH3)Cp(CO)2 (Cp is cyclopentadienyl, C5H5)", "note": "Its own record has doubts.", "ωB97M-V": 173.7, "PW6B95-D3(BJ)": 170.6, "PBE0-D3(BJ)": 180.2, "r²SCAN-D4": 184.4}, {"member": "Si(CH3)2(N(CH3)2)2 + cyclo[OSiH2OSiH2] → Si(CH3)2(N(CH3)2)(OSiH2OSiH2N(CH3)2)", "note": "Its own record has doubts.", "ωB97M-V": 2.4, "PW6B95-D3(BJ)": 0.2, "PBE0-D3(BJ)": 7.0, "r²SCAN-D4": 7.7}, {"member": "Si(CH3)3(N(CH3)2) + cyclo[OSiH2OSiH2] → Si(CH3)3(OSiH2OSiH2N(CH3)2)", "note": "Its own record has doubts.", "ωB97M-V": 2.9, "PW6B95-D3(BJ)": 2.0, "PBE0-D3(BJ)": 5.5, "r²SCAN-D4": 6.9}, {"member": "Si(CH3)3(NHSi(CH3)3) + cyclo[OSiH2OSiH2] → Si(CH3)3(NHSiH2OSiH2OSi(CH3)3)", "ωB97M-V": 39.1, "PW6B95-D3(BJ)": 32.9, "PBE0-D3(BJ)": 36.4, "r²SCAN-D4": 43.4}, {"member": "Si(CH3)3(OCH3) + cyclo[OSiH2OSiH2] → Si(CH3)3(OSiH2OSiH2OCH3)", "ωB97M-V": 22.4, "PW6B95-D3(BJ)": 19.4, "PBE0-D3(BJ)": 23.8, "r²SCAN-D4": 25.1}, {"member": "Si(OCH3)3(CH2CH2CH3) + cyclo[OSiH2OSiH2] → Si(OCH3)2(CH2CH2CH3)(OSiH2OSiH2OCH3)", "note": "Its own record has doubts.", "ωB97M-V": -8.1, "PW6B95-D3(BJ)": -12.0, "PBE0-D3(BJ)": -7.1, "r²SCAN-D4": -6.2}, {"member": "SiCl(CH3)3 + cyclo[OSiH2OSiH2] → Si(CH3)3(OSiH2OSiH2Cl)", "ωB97M-V": 66.0, "PW6B95-D3(BJ)": 62.5, "PBE0-D3(BJ)": 64.0, "r²SCAN-D4": 67.4}, {"member": "SiCl3(CH2CH2CH3) + cyclo[OSiH2OSiH2] → SiCl2(CH2CH2CH3)(OSiH2OSiH2Cl)", "ωB97M-V": 27.0, "PW6B95-D3(BJ)": 26.7, "PBE0-D3(BJ)": 29.5, "r²SCAN-D4": 32.8}, {"member": "WCl5 + cyclo[OSiH2OSiH2] → W(OSiH2OSiH2Cl)Cl4", "note": "Its own record has doubts.", "ωB97M-V": -58.2, "PW6B95-D3(BJ)": -57.2, "PBE0-D3(BJ)": -56.9, "r²SCAN-D4": -51.3}, {"member": "WF6 + cyclo[OSiH2OSiH2] → W(OSiH2OSiH2F)F5", "note": "Its own record has doubts.", "ωB97M-V": -6.1, "PW6B95-D3(BJ)": -9.4, "PBE0-D3(BJ)": 0.7, "r²SCAN-D4": -6.5}, {"member": "Zr(N(CH3)2)4 + cyclo[OSiH2OSiH2] → Zr(OSiH2OSiH2N(CH3)2)(N(CH3)2)3", "note": "Its own record has doubts.", "ωB97M-V": -129.5, "PW6B95-D3(BJ)": -129.0, "PBE0-D3(BJ)": -124.2, "r²SCAN-D4": -119.6}], "agreement": {"margin": 4.0, "all methods": {"on_each_member's_sign": {"agree": 36, "disagree": 2, "too_close_to_tell": 5}, "on_each_pair's_order": {"agree": 825, "disagree": 19, "too_close_to_tell": 59}}, "PW6B95-D3(BJ) against ωB97M-V": {"on_each_member's_sign": {"agree": 38, "disagree": 0, "too_close_to_tell": 5}, "on_each_pair's_order": {"agree": 850, "disagree": 1, "too_close_to_tell": 52}, "mean_difference": -1.97, "mean_absolute_difference_as_percent_of_the_mean_size": 6.3, "mean_absolute_difference_in_changes_between_members_as_percent_of_their_mean_size": 5.9}, "PBE0-D3(BJ) against ωB97M-V": {"on_each_member's_sign": {"agree": 37, "disagree": 0, "too_close_to_tell": 6}, "on_each_pair's_order": {"agree": 843, "disagree": 2, "too_close_to_tell": 58}, "mean_difference": -1.07, "mean_absolute_difference_as_percent_of_the_mean_size": 10.3, "mean_absolute_difference_in_changes_between_members_as_percent_of_their_mean_size": 9.7}, "r²SCAN-D4 against ωB97M-V": {"on_each_member's_sign": {"agree": 37, "disagree": 0, "too_close_to_tell": 6}, "on_each_pair's_order": {"agree": 841, "disagree": 6, "too_close_to_tell": 56}, "mean_difference": -0.0953, "mean_absolute_difference_as_percent_of_the_mean_size": 14.3, "mean_absolute_difference_in_changes_between_members_as_percent_of_their_mean_size": 12.5}}}]}